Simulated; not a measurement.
{"property": "how strain changes a point defect's energies", "host": "wurtzite ZnO", "formula": "ZnO", "defect": "Li on a site of Zn paired with Na on a site of Zn", "symbol": "Li_Zn–Na_Zn", "method": "Plane-wave PAW DFT, in a supercell of 300 sites with one k-point at Γ, Gaussian smearing of 0.01 eV and no symmetry, at 0 K and without vibrations, dispersion or spin–orbit coupling. Each charge starts from its own lowest site, structure and spin, which a search of many sites, rebonded shapes and random moves had found in r²SCAN and HSE06, without strain and with an older build. HSE06 relaxed the atoms to 0.005 eV/Å without strain, and to 0.01 at each strain of the series. DD-r²SCAN, r²SCAN and HSEsol each moved the atoms again, without strain. Each method has its own lattice and elastic constants, and its cutoff's middle is 510 eV in HSE06, 570 eV in DD-r²SCAN, 570 eV in r²SCAN and 570 eV in HSEsol. DD-r²SCAN is a dielectric-dependent global hybrid on r²SCAN, whose 23.1% of exact exchange is the inverse of r²SCAN's optical permittivity. Each relaxed cell was searched for lower electronic states, with an open shell's net spin held. A strained one starts from the unstrained structure and magnetic order, so another form may come lower under strain. Dipoles come from the stress less the perfect supercell's, averaged over the defect's own symmetry. Charged formation energies have Kumagai and Oba's correction, with r²SCAN's static permittivity and its slope in the strain. Their dipoles take the band edge's own slope, in place of the program's estimated offset.", "known_error": "Against measurements, and as a share of their mean size, HSE06 missed the volumes of 12 dopants in Si, Ge, GaAs and diamond by 20% on average, the pressure shifts of 16 levels in Si, Ge, GaAs and InP by 19%, and the traceless dipoles of 6 defects in Si and diamond by 26%, with every clear sign right. Most of those levels' shifts are largely the band's own. No other host was checked, and so no oxide or nitride.", "definitions": "Strain and stress are positive in tension. The conventional cell's a lies along x and its b in the plane of x and y, and tensors are listed as xx, yy, zz, yz, xz and xy. The elastic dipole is minus the formation energy's slope in the strain, with the atoms' chemical potentials fixed. The relaxation volume is that energy's slope in the pressure, where 1 Å³ is 6.24 meV/GPa. It's the crystal's change of volume at a fixed number of sites. An atom's listed neighbours are only its nearest, and may leave out bonds that are over about a tenth longer. A charged defect's values depend on where its electrons go, and have the Fermi level tied to the valence band's top unless they name the conduction band. Where a strain splits either edge, dipoles and slopes take its mean, while the series takes the highest valence state and the lowest conduction one. Under biaxial strain the crystal is a film on the named plane with a free face, and under uniaxial stress a bar along the named direction with free sides, both by linear elasticity. Slopes are for the printed orientation under each equivalent plane or direction. The series takes at each sign the one that lowers the energy most, as if the defect could turn. Each charge is oriented and turned by itself, so the difference of two charges' printed slopes needn't be a level's. The values hold only for the printed form and its copies under the host's symmetry. Any form on an unlike site or along an unlike bond (basal instead of along c, or the reverse) wasn't strained, though it can lie close in energy and have slopes of the other sign.", "notes": ["At the charge -2: In the search this pair lay above its separated parts at every Fermi level, so it isn't bound, and would last only while they can't move.", "r²SCAN has no value for the charge -1, since its spin was shared out differently."], "host_crystal": {"space_group": "P6_3mc", "a_b_c_Å": {"HSE06": [3.249, 3.249, 5.221], "DD-r²SCAN": [3.226, 3.226, 5.176], "r²SCAN": [3.236, 3.236, 5.211], "HSEsol": [3.215, 3.215, 5.167]}, "volume_per_atom_Å3": {"HSE06": 11.94, "DD-r²SCAN": 11.66, "r²SCAN": 11.81, "HSEsol": 11.57}, "bulk_modulus_GPa": {"HSE06": 145, "DD-r²SCAN": 158, "r²SCAN": 150, "HSEsol": 158}, "elastic_constants_in_HSE06_GPa": {"C11": 213, "C12": 121, "C13": 105, "C33": 219, "C44": 43, "C66": 46}, "band_gap_eV": {"HSE06": 2.52, "DD-r²SCAN": 3.41, "r²SCAN": 1.26, "HSEsol": 2.48}, "gap_under_pressure_meV_per_GPa": {"HSE06": 16.1, "DD-r²SCAN": 15.4, "r²SCAN": 10.3, "HSEsol": 14.6}, "dipole_to_add_per_unit_charge_for_the_conduction_band_in_HSE06_eV": [1.6, 1.6, 3.6, 0.0, 0.0, 0.0]}, "states": [{"charge": -1, "net_spin_μB": 1, "structure_in_HSE06": {"point_group_within_0.04_Å": "1", "in_words": "One Li has 4 O at 1.94 to 2.06 Å, and lies 0.17 Å from a site of Zn, which in the perfect crystal has 4 neighbours at a mean 1.98 Å. One Na has 4 O at 2.16 to 2.30 Å, and lies on a site of Zn, which in the perfect crystal has 4 neighbours at a mean 1.98 Å. The host's other largest moves are O by 0.35 Å. The largest moments, in μB, are 0.82 on O.", "nearest_atoms_Å": ["Na 1.66 -0.04 -0.04", "Li -1.66 0.04 0.04", "O -1.54 1.84 -0.66", "O -1.54 -0.06 1.97", "O -3.15 -1.01 -0.67", "O -0.20 -1.16 -0.79", "O 1.70 2.01 -0.73", "O 1.70 -0.07 2.15", "O 3.45 -1.09 -0.72"]}, "Bader_charges_and_volumes_in_HSE06": "Li +0.89 e and 3.1 Å³; Na +0.86 e and 8.2 Å³; the perfect host's O -1.31 e and 13.4 Å³; the perfect host's Zn +1.31 e and 10.4 Å³", "elastic_dipole_eV": {"HSE06": [2.2, 3.6, 3.6, 0.2, 0.0, -0.1], "DD-r²SCAN": [2.4, 3.6, 3.4, 0.2, 0.0, -0.1], "HSEsol": [1.8, 3.3, 3.2, 0.2, 0.1, 0.0]}, "relaxation_volume_Å3": {"HSE06": 3.5, "DD-r²SCAN": 3.2, "HSEsol": 2.8}, "relaxation_volume_with_the_Fermi_level_at_the_conduction_band_Å3": {"HSE06": 0.9, "DD-r²SCAN": 0.7, "HSEsol": 0.5}, "slopes_of_the_formation_energy": {"meV_per_%_of_biaxial_strain": {"(0 0 1)": {"HSE06": -23, "DD-r²SCAN": -25, "HSEsol": -18}}, "meV_per_%_of_strain_under_uniaxial_stress": {"[1 0 0]": {"HSE06": 4, "DD-r²SCAN": 2, "HSEsol": 6}, "[1 1 0]": {"HSE06": -10, "DD-r²SCAN": -10, "HSEsol": -10}, "[0 1 0]": {"HSE06": -13, "DD-r²SCAN": -12, "HSEsol": -11}}}}, {"charge": -2, "net_spin_μB": 0, "structure_in_HSE06": {"point_group_within_0.1_Å": "m", "in_words": "One Na has 4 O at 2.19 to 2.22 Å, 2 Zn at 3.15 Å and 1 Li at 3.16 Å, and lies on a site of Zn, which in the perfect crystal has 4 neighbours at a mean 1.98 Å. One Li has 4 O at 1.90 to 2.02 Å, and lies on a site of Zn, which in the perfect crystal has 4 neighbours at a mean 1.98 Å.", "nearest_atoms_Å": ["Na 0.00 0.91 -1.29", "Li 0.00 -0.91 1.29", "O 0.00 0.94 0.91", "O 0.00 -0.95 3.29", "O -1.65 -1.87 0.62", "O 1.65 -1.87 0.63", "O 0.00 -1.13 -2.09", "O 1.78 1.99 -2.05", "O -1.78 1.99 -2.05", "Zn 1.60 1.87 1.25", "Zn -1.60 1.87 1.25"]}, "Bader_charges_and_volumes_in_HSE06": "Na +0.85 e and 8.0 Å³; Li +0.89 e and 3.1 Å³", "elastic_dipole_eV": {"HSE06": [2.1, 2.1, 2.1, 0.0, 0.0, 0.0], "DD-r²SCAN": [1.8, 1.8, 1.4, 0.0, 0.0, 0.0], "r²SCAN": [0.9, 0.9, 0.5, 0.0, 0.0, 0.0], "HSEsol": [1.9, 2.0, 1.6, 0.0, 0.0, 0.0]}, "relaxation_volume_Å3": {"HSE06": 2.3, "DD-r²SCAN": 1.7, "r²SCAN": 0.8, "HSEsol": 1.9}, "relaxation_volume_with_the_Fermi_level_at_the_conduction_band_Å3": {"HSE06": -2.8, "DD-r²SCAN": -3.3, "r²SCAN": -2.5, "HSEsol": -2.8}, "slopes_of_the_formation_energy": {"meV_per_%_of_biaxial_strain": {"(0 0 1)": {"HSE06": -22, "DD-r²SCAN": -22, "r²SCAN": -13, "HSEsol": -23}}, "meV_per_%_of_strain_under_uniaxial_stress": {"[1 0 0], [1 1 0], [0 1 0]": {"HSE06": -6, "DD-r²SCAN": -6, "r²SCAN": -3, "HSEsol": -6}}}}], "levels": [{"transition": "(-1/-2)", "notes": ["These charges' lowest forms are different centres, on unlike sites, along unlike axes or with their parts exchanged. So this level and its shifts hold only if the defect can move from one to the other."], "above_the_valence_band_eV": {"HSE06": 1.09, "DD-r²SCAN": 1.59, "HSEsol": 0.98}, "growth_of_its_distance_from_the_valence_band_meV_per_GPa": {"HSE06": -7, "DD-r²SCAN": -9, "HSEsol": -6}, "growth_of_its_distance_from_the_conduction_band_meV_per_GPa": {"HSE06": 23, "DD-r²SCAN": 25, "HSEsol": 21}}], "agreement_of_the_methods": "Each of the defect's volumes and slopes has 3 to 4 methods. Of the 10 that aren't close to zero, they agree on every sign, and their range is a median 25% of the largest size. They agree on the order of the charges' volumes.", "series_in_HSE06": {"hydrostatic_pressure": {"volume_change_%": [-1.5, 0.0, 1.5], "pressure_GPa": [2.25, 0.0, -2.1], "band_gap_eV": [2.559, 2.524, 2.489], "charge_-1": {"change_in_formation_energy_meV": [40, 0, -53], "mean_distance_from_Li_to_its_4_nearest_O_Å": [1.948, 1.971, 1.994], "mean_distance_from_Na_to_its_4_nearest_O_Å": [2.192, 2.209, 2.227]}, "charge_-2": {"change_in_formation_energy_meV": [23, 0, -36], "mean_distance_from_Na_to_its_4_nearest_O_Å": [2.191, 2.206, 2.223], "mean_distance_from_Li_to_its_4_nearest_O_Å": [1.962, 1.984, 2.006]}, "(-1/-2)_between_different_centres_above_the_valence_band_eV": [1.075, 1.093, 1.11]}, "biaxial_strain_on_(0 0 1)": {"strain_%": [-2.0, -1.0, 0.0, 1.0, 2.0], "stress_GPa": [-4.88, -2.39, 0.0, 2.27, 4.43], "volume_change_per_unit_strain": 1.04, "band_gap_eV": [2.508, 2.519, 2.524, 2.523, 2.516], "rise_of_the_valence_top_beyond_its_mean_slope_meV": [2, 1, 0, 1, 3], "charge_-1": {"change_in_formation_energy_meV": [7, 14, 0, -33, -85], "mean_distance_from_Li_to_its_4_nearest_O_Å": [1.942, 1.956, 1.971, 1.987, 2.003], "mean_distance_from_Na_to_its_4_nearest_O_Å": [2.185, 2.197, 2.209, 2.224, 2.24]}, "charge_-2": {"change_in_formation_energy_meV": [8, 14, 0, -32, -86], "mean_distance_from_Na_to_its_4_nearest_O_Å": [2.18, 2.193, 2.206, 2.222, 2.238], "mean_distance_from_Li_to_its_4_nearest_O_Å": [1.951, 1.967, 1.984, 2.002, 2.021]}, "(-1/-2)_between_different_centres_above_the_valence_band_eV": [1.094, 1.093, 1.093, 1.094, 1.092]}, "uniaxial_stress_along_[1 0 0]_unless_another_is_named": {"strain_%": [-1.0, 0.0, 1.0], "stress_GPa": [-1.33, 0.0, 1.3], "volume_change_per_unit_strain": 0.29, "band_gap_eV": [2.506, 2.524, 2.507], "rise_of_the_valence_top_beyond_its_mean_slope_meV": [17, 0, 16], "charge_-1": {"direction": ["[1 0 0]", null, "[0 1 0]"], "change_in_formation_energy_meV": [-24, 0, -31], "mean_distance_from_Li_to_its_4_nearest_O_Å": [1.968, 1.971, 1.976], "mean_distance_from_Na_to_its_4_nearest_O_Å": [2.205, 2.209, 2.212]}, "charge_-2": {"change_in_formation_energy_meV": [-30, 0, -41], "mean_distance_from_Na_to_its_4_nearest_O_Å": [2.203, 2.206, 2.21], "mean_distance_from_Li_to_its_4_nearest_O_Å": [1.979, 1.984, 1.989]}, "(-1/-2)_between_different_centres_above_the_valence_band_eV": [1.086, 1.093, 1.083]}}, "run_times": ["HSE06 relaxation and search for lower states of the perfect supercell, in the DFT code (300 atoms): 42 s on one H200.", "HSE06 relaxation and search for lower states, in the DFT code, 2 runs (300 atoms): 53 to 72 s each on one H100.", "HSE06 relaxations and searches for lower states under strain of the perfect supercell, in the DFT code, 4 runs (300 atoms): 83 to 149 s each on one H200.", "HSE06 relaxations and searches for lower states under strain, in the DFT code, 2 runs (300 atoms): 345 to 486 s each on one H100.", "DD-r²SCAN relaxation and search for lower states of the perfect supercell, in the DFT code (300 atoms): 66 s on one H200.", "DD-r²SCAN relaxation and search for lower states, in the DFT code, 2 runs (300 atoms): 70 to 99 s each on one H100.", "r²SCAN relaxation and search for lower states of the perfect supercell, in the DFT code (300 atoms): 86 s on 32 vCPUs (AMD EPYC).", "r²SCAN relaxation and search for lower states, in the DFT code, 2 runs (300 atoms): 147 to 402 s each on 32 vCPUs (AMD EPYC 9755).", "HSEsol relaxation and search for lower states of the perfect supercell, in the DFT code (300 atoms): 69 s on one H100.", "HSEsol relaxation and search for lower states, in the DFT code, 2 runs (300 atoms): 72 to 83 s each on one H100."]}